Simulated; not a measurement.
{"series": "On oxides, a metal atom takes 3 Cl and then 2 N₂H₄", "what_changes": "the surface", "about": "These values are gathered from the members' own records, and the series may have further members that aren't given here. A pair of members is compared in the methods that have both. The methods disagree on it if two put it in opposite orders, each by more than any stated margin, and it's otherwise too close to tell if one is within that margin. Signs are counted likewise. A percentage is null where the mean size is within the margin. Agreement between methods doesn't show that they're right.", "quantities": [{"quantity": "the energy to take up the last ligand, in eV", "methods_and_checks": ["A model of a step in thermal atomic layer etching. Materials and reagents are varied systematically, so this pair needn't be a known or workable etch. Each value is the energy of its equation's right side less the left, so a large positive one is a very unfavourable step. What isn't in square brackets is a gas. Each gas is the one written molecule, though some would condense or form dimers, as those of Al and Ga do strongly. Plane-wave PAW DFT, with no zero-point terms. Learned potentials proposed the structures, r²SCAN+rVV10 converged them, and any other method is a single point on those. RPBE has no dispersion term, so can put a state that dispersion binds, as it does a large adsorbed molecule, far too high. This sort of step hasn't been checked against measurements on surfaces. With two or more ligands on the atom, one search alone can miss a far lower form. "], "members": [{"member": "bare bixbyite In₂O₃(111)", "note": "[In with 3 Cl and 1 N₂H₄, 3 H] + N₂H₄ → [In with 3 Cl and 2 N₂H₄, 3 H]. With 3 Cl and 1 N₂H₄, 1 Cl lies under the surface, and no way there was calculated. So that state's energy isn't that of binding on top. With 3 Cl and 1 N₂H₄, 2 of the surface's own O have changed site. That state's energy includes this, on which the methods can differ much. With 3 Cl and 1 N₂H₄, a ligand is mainly bonded to a neighbouring In atom. With 3 Cl and 2 N₂H₄, the In atom has moved 5.1 Å from its site, and is already partly removed. By a learned potential, the surface with 3 Cl and 1 N₂H₄ on its In atom and 3 H on its O atoms is metastable by about 0.4 eV. Its own record lists a doubt.", "r²SCAN+rVV10": -1.09, "HSE06-D3(BJ)": -1.13, "rev-vdW-DF2": -1.12, "ωB97M-V": -0.83}, {"member": "bare bixbyite Y₂O₃(111)", "note": "[Y with 3 Cl and 1 N₂H₄, 3 H] + N₂H₄ → [Y with 3 Cl and 2 N₂H₄, 3 H]. With 3 Cl and 1 N₂H₄, 2 of the surface's own O have changed site. That state's energy includes this, on which the methods can differ much. With 3 Cl and 2 N₂H₄, 1 Cl lies under the surface, and no way there was calculated. So that state's energy isn't that of binding on top. With 3 Cl and 2 N₂H₄, 2 of the surface's own O have changed site. That state's energy includes this, on which the methods can differ much. By a learned potential, the surface with 3 Cl and 2 N₂H₄ on its Y atom and 3 H on its O atoms is metastable by about 1.2 eV.", "r²SCAN+rVV10": -0.85, "HSE06-D3(BJ)": -0.77, "rev-vdW-DF2": -0.83, "RPBE": -0.53, "ωB97M-V": -0.93}, {"member": "bare α-Al₂O₃(0001)", "note": "[Al with 3 Cl and 1 N₂H₄, 3 H] + N₂H₄ → [Al with 3 Cl and 2 N₂H₄, 3 H]. With 3 Cl and 1 N₂H₄, the Al atom has moved 4.6 Å from its site, and is already partly removed. In r²SCAN+rVV10 the first N₂H₄'s uptake costs 0.39 eV. So the state with one may be a forced one, or have a lower form, which makes the second's uptake look stronger. With 3 Cl and 2 N₂H₄, the Al atom has moved 6.4 Å from its site, and is already partly removed. By a learned potential, the surface with 3 Cl and 2 N₂H₄ on its Al atom and 3 H on its O atoms is metastable by about 2.1 eV.", "r²SCAN+rVV10": -1.76, "HSE06-D3(BJ)": -1.66, "rev-vdW-DF2": -1.6, "RPBE": -1.03, "ωB97M-V": -1.64}, {"member": "bare β-Ga₂O₃(010)", "note": "[Ga with 3 Cl and 1 N₂H₄, 3 H] + N₂H₄ → [Ga with 3 Cl and 2 N₂H₄, 3 H]. With 3 Cl and 1 N₂H₄, 1 of the surface's own O has changed site. That state's energy includes this, on which the methods can differ much. With 3 Cl and 1 N₂H₄, the Ga atom has moved 4.1 Å from its site, and is already partly removed. With 3 Cl and 2 N₂H₄, 1 of the surface's own O has changed site. That state's energy includes this, on which the methods can differ much. With 3 Cl and 2 N₂H₄, the Ga atom has moved 2.4 Å from its site, and is already partly removed. By a learned potential, the surface with 3 Cl and 1 N₂H₄ on its Ga atom and 3 H on its O atoms is metastable by about 0.5 eV. The whole face can rebuild to a lower form.", "r²SCAN+rVV10": -1.57, "HSE06-D3(BJ)": -1.41, "rev-vdW-DF2": -1.38, "RPBE": -0.18, "ωB97M-V": -1.52}]}, {"quantity": "the energy for the atom to leave with its ligands, in eV", "methods_and_checks": ["A model of a step in thermal atomic layer etching. Materials and reagents are varied systematically, so this pair needn't be a known or workable etch. Each value is the energy of its equation's right side less the left, so a large positive one is a very unfavourable step. What isn't in square brackets is a gas. Each gas is the one written molecule, though some would condense or form dimers, as those of Al and Ga do strongly. Plane-wave PAW DFT, with no zero-point terms. Learned potentials proposed the structures, r²SCAN+rVV10 converged them, and any other method is a single point on those. RPBE has no dispersion term, so can put a state that dispersion binds, as it does a large adsorbed molecule, far too high. This sort of step hasn't been checked against measurements on surfaces. With two or more ligands on the atom, one search alone can miss a far lower form. "], "members": [{"member": "bare bixbyite In₂O₃(111)", "note": "[In with 3 Cl and 2 N₂H₄, 3 H] → [vacancy, 3 H] + InCl₃(N₂H₄)₂. With 3 Cl and 2 N₂H₄, the In atom has moved 5.1 Å from its site, and is already partly removed. Its own record lists a doubt.", "r²SCAN+rVV10": 3.65, "HSE06-D3(BJ)": 3.71, "rev-vdW-DF2": 3.09, "RPBE": 1.15, "ωB97M-V": 3.64}, {"member": "bare bixbyite Y₂O₃(111)", "note": "[Y with 3 Cl and 2 N₂H₄, 3 H] → [vacancy, 3 H] + YCl₃(N₂H₄)₂. With 3 Cl and 2 N₂H₄, 1 Cl lies under the surface, and no way there was calculated. So that state's energy isn't that of binding on top. With 3 Cl and 2 N₂H₄, 2 of the surface's own O have changed site. That state's energy includes this, on which the methods can differ much. By a learned potential, the surface with 3 Cl and 2 N₂H₄ on its Y atom and 3 H on its O atoms is metastable by about 1.2 eV.", "r²SCAN+rVV10": 6.31, "HSE06-D3(BJ)": 6.46, "rev-vdW-DF2": 5.66, "RPBE": 3.35, "ωB97M-V": 6.73}, {"member": "bare α-Al₂O₃(0001)", "note": "[Al with 3 Cl and 2 N₂H₄, 3 H] → [vacancy, 3 H] + AlCl₃(N₂H₄)₂. With 3 Cl and 2 N₂H₄, the Al atom has moved 6.4 Å from its site, and is already partly removed. By a learned potential, the surface with 3 Cl and 2 N₂H₄ on its Al atom and 3 H on its O atoms is metastable by about 2.1 eV.", "r²SCAN+rVV10": 4.03, "HSE06-D3(BJ)": 4.19, "rev-vdW-DF2": 3.71, "RPBE": 1.95, "ωB97M-V": 3.96}, {"member": "bare β-Ga₂O₃(010)", "note": "[Ga with 3 Cl and 2 N₂H₄, 3 H] → [vacancy, 3 H] + GaCl₃(N₂H₄)₂. With 3 Cl and 2 N₂H₄, 1 of the surface's own O has changed site. That state's energy includes this, on which the methods can differ much. With 3 Cl and 2 N₂H₄, the Ga atom has moved 2.4 Å from its site, and is already partly removed. Around the vacancy, 1 of the surface's own O has changed site. That state's energy includes this, on which the methods can differ much. By a learned potential, the surface with 3 Cl and 2 N₂H₄ on its Ga atom and 3 H on its O atoms is metastable by about 0.5 eV. The whole face can rebuild to a lower form.", "r²SCAN+rVV10": 4.5, "HSE06-D3(BJ)": 4.45, "rev-vdW-DF2": 3.83, "RPBE": 1.12, "ωB97M-V": 4.43}], "agreement": {"margin": 0.03, "all methods but RPBE": {"on_each_member's_sign": {"agree": 4, "disagree": 0}, "on_each_pair's_order": {"agree": 6, "disagree": 0}}, "all methods": {"on_each_member's_sign": {"agree": 4, "disagree": 0}, "on_each_pair's_order": {"agree": 4, "disagree": 1, "too_close_to_tell": 1}}, "HSE06-D3(BJ) against r²SCAN+rVV10": {"on_each_member's_sign": {"agree": 4, "disagree": 0}, "on_each_pair's_order": {"agree": 6, "disagree": 0}, "mean_difference": 0.08, "mean_absolute_difference_as_percent_of_the_mean_size": 2.3, "mean_absolute_difference_in_changes_between_members_as_percent_of_their_mean_size": 8.5}, "rev-vdW-DF2 against r²SCAN+rVV10": {"on_each_member's_sign": {"agree": 4, "disagree": 0}, "on_each_pair's_order": {"agree": 6, "disagree": 0}, "mean_difference": -0.55, "mean_absolute_difference_as_percent_of_the_mean_size": 11.9, "mean_absolute_difference_in_changes_between_members_as_percent_of_their_mean_size": 13.5}, "ωB97M-V against r²SCAN+rVV10": {"on_each_member's_sign": {"agree": 4, "disagree": 0}, "on_each_pair's_order": {"agree": 6, "disagree": 0}, "mean_difference": 0.0675, "mean_absolute_difference_as_percent_of_the_mean_size": 3.1, "mean_absolute_difference_in_changes_between_members_as_percent_of_their_mean_size": 18.1}, "RPBE against r²SCAN+rVV10": {"on_each_member's_sign": {"agree": 4, "disagree": 0}, "on_each_pair's_order": {"agree": 4, "disagree": 1, "too_close_to_tell": 1}, "mean_difference": -2.73, "mean_absolute_difference_as_percent_of_the_mean_size": 59.1, "mean_absolute_difference_in_changes_between_members_as_percent_of_their_mean_size": 51.6}}}, {"quantity": "the energy of the whole removal from this site, in eV", "methods_and_checks": ["A model of a step in thermal atomic layer etching. Materials and reagents are varied systematically, so this pair needn't be a known or workable etch. Each value is the energy of its equation's right side less the left, so a large positive one is a very unfavourable step. What isn't in square brackets is a gas. Each gas is the one written molecule, though some would condense or form dimers, as those of Al and Ga do strongly. Plane-wave PAW DFT, with no zero-point terms. Learned potentials proposed the structures, r²SCAN+rVV10 converged them, and any other method is a single point on those. RPBE has no dispersion term, so can put a state that dispersion binds, as it does a large adsorbed molecule, far too high. This sort of step hasn't been checked against measurements on surfaces. With two or more ligands on the atom, one search alone can miss a far lower form. "], "members": [{"member": "bare bixbyite In₂O₃(111)", "note": "[surface] + 3 HCl + 2 N₂H₄ → [vacancy, 3 H] + InCl₃(N₂H₄)₂. Its own record lists a doubt.", "r²SCAN+rVV10": -3.85, "HSE06-D3(BJ)": -3.76, "rev-vdW-DF2": -3.48, "RPBE": -3.1, "ωB97M-V": -3.71}, {"member": "bare bixbyite Y₂O₃(111)", "note": "[surface] + 3 HCl + 2 N₂H₄ → [vacancy, 3 H] + YCl₃(N₂H₄)₂.", "r²SCAN+rVV10": -3.2, "HSE06-D3(BJ)": -3.02, "rev-vdW-DF2": -2.85, "RPBE": -2.65, "ωB97M-V": -3.02}, {"member": "bare α-Al₂O₃(0001)", "note": "[surface] + 3 HCl + 2 N₂H₄ → [vacancy, 3 H] + AlCl₃(N₂H₄)₂.", "r²SCAN+rVV10": -4.38, "HSE06-D3(BJ)": -4.04, "rev-vdW-DF2": -3.9, "RPBE": -3.25, "ωB97M-V": -4.09}, {"member": "bare β-Ga₂O₃(010)", "note": "[surface] + 3 HCl + 2 N₂H₄ → [vacancy, 3 H] + GaCl₃(N₂H₄)₂. Around the vacancy, 1 of the surface's own O has changed site. That state's energy includes this, on which the methods can differ much. The whole face can rebuild to a lower form.", "r²SCAN+rVV10": -6.48, "HSE06-D3(BJ)": -6.31, "rev-vdW-DF2": -5.94, "RPBE": -5.45, "ωB97M-V": -6.25}], "agreement": {"margin": 0.03, "all methods but RPBE": {"on_each_member's_sign": {"agree": 4, "disagree": 0}, "on_each_pair's_order": {"agree": 6, "disagree": 0}}, "all methods": {"on_each_member's_sign": {"agree": 4, "disagree": 0}, "on_each_pair's_order": {"agree": 6, "disagree": 0}}, "HSE06-D3(BJ) against r²SCAN+rVV10": {"on_each_member's_sign": {"agree": 4, "disagree": 0}, "on_each_pair's_order": {"agree": 6, "disagree": 0}, "mean_difference": 0.195, "mean_absolute_difference_as_percent_of_the_mean_size": 4.4, "mean_absolute_difference_in_changes_between_members_as_percent_of_their_mean_size": 7.3}, "rev-vdW-DF2 against r²SCAN+rVV10": {"on_each_member's_sign": {"agree": 4, "disagree": 0}, "on_each_pair's_order": {"agree": 6, "disagree": 0}, "mean_difference": 0.435, "mean_absolute_difference_as_percent_of_the_mean_size": 9.7, "mean_absolute_difference_in_changes_between_members_as_percent_of_their_mean_size": 6.6}, "ωB97M-V against r²SCAN+rVV10": {"on_each_member's_sign": {"agree": 4, "disagree": 0}, "on_each_pair's_order": {"agree": 6, "disagree": 0}, "mean_difference": 0.21, "mean_absolute_difference_as_percent_of_the_mean_size": 4.7, "mean_absolute_difference_in_changes_between_members_as_percent_of_their_mean_size": 4.8}, "RPBE against r²SCAN+rVV10": {"on_each_member's_sign": {"agree": 4, "disagree": 0}, "on_each_pair's_order": {"agree": 6, "disagree": 0}, "mean_difference": 0.865, "mean_absolute_difference_as_percent_of_the_mean_size": 19.3, "mean_absolute_difference_in_changes_between_members_as_percent_of_their_mean_size": 19.5}}}, {"quantity": "the energy of the whole removal from the bulk crystal, in eV", "methods_and_checks": ["A model of a step in thermal atomic layer etching. Materials and reagents are varied systematically, so this pair needn't be a known or workable etch. Each value is the energy of its equation's right side less the left, so a large positive one is a very unfavourable step. What isn't in square brackets is a gas. Each gas is the one written molecule, though some would condense or form dimers, as those of Al and Ga do strongly. Plane-wave PAW DFT, with no zero-point terms. Learned potentials proposed the structures, r²SCAN+rVV10 converged them, and any other method is a single point on those. RPBE has no dispersion term, so can put a state that dispersion binds, as it does a large adsorbed molecule, far too high. This sort of step hasn't been checked against measurements on surfaces. With two or more ligands on the atom, one search alone can miss a far lower form. "], "members": [{"member": "bare bixbyite In₂O₃(111)", "note": "[In's share of the crystal] + 3 HCl + 2 N₂H₄ → InCl₃(N₂H₄)₂ + 1.5 H₂O. It doesn't depend on the face. Its own record lists a doubt.", "r²SCAN+rVV10": -2.62, "HSE06-D3(BJ)": -2.61, "rev-vdW-DF2": -2.56, "RPBE": -2.78, "ωB97M-V": -2.53}, {"member": "bare bixbyite Y₂O₃(111)", "note": "[Y's share of the crystal] + 3 HCl + 2 N₂H₄ → YCl₃(N₂H₄)₂ + 1.5 H₂O. It doesn't depend on the face.", "r²SCAN+rVV10": -1.79, "HSE06-D3(BJ)": -1.62, "rev-vdW-DF2": -1.61, "RPBE": -1.77, "ωB97M-V": -1.64}, {"member": "bare α-Al₂O₃(0001)", "note": "[Al's share of the crystal] + 3 HCl + 2 N₂H₄ → AlCl₃(N₂H₄)₂ + 1.5 H₂O. It doesn't depend on the face.", "r²SCAN+rVV10": -1.45, "HSE06-D3(BJ)": -1.28, "rev-vdW-DF2": -1.34, "RPBE": -1.54, "ωB97M-V": -1.25}, {"member": "bare β-Ga₂O₃(010)", "note": "[Ga's share of the crystal] + 3 HCl + 2 N₂H₄ → GaCl₃(N₂H₄)₂ + 1.5 H₂O. It doesn't depend on the face.", "r²SCAN+rVV10": -2.5, "HSE06-D3(BJ)": -2.44, "rev-vdW-DF2": -2.42, "RPBE": -2.53, "ωB97M-V": -2.31}], "agreement": {"margin": 0.03, "all methods but RPBE": {"on_each_member's_sign": {"agree": 4, "disagree": 0}, "on_each_pair's_order": {"agree": 6, "disagree": 0}}, "all methods": {"on_each_member's_sign": {"agree": 4, "disagree": 0}, "on_each_pair's_order": {"agree": 6, "disagree": 0}}, "HSE06-D3(BJ) against r²SCAN+rVV10": {"on_each_member's_sign": {"agree": 4, "disagree": 0}, "on_each_pair's_order": {"agree": 6, "disagree": 0}, "mean_difference": 0.103, "mean_absolute_difference_as_percent_of_the_mean_size": 4.9, "mean_absolute_difference_in_changes_between_members_as_percent_of_their_mean_size": 14.0}, "rev-vdW-DF2 against r²SCAN+rVV10": {"on_each_member's_sign": {"agree": 4, "disagree": 0}, "on_each_pair's_order": {"agree": 6, "disagree": 0}, "mean_difference": 0.107, "mean_absolute_difference_as_percent_of_the_mean_size": 5.1, "mean_absolute_difference_in_changes_between_members_as_percent_of_their_mean_size": 9.2}, "ωB97M-V against r²SCAN+rVV10": {"on_each_member's_sign": {"agree": 4, "disagree": 0}, "on_each_pair's_order": {"agree": 6, "disagree": 0}, "mean_difference": 0.158, "mean_absolute_difference_as_percent_of_the_mean_size": 7.5, "mean_absolute_difference_in_changes_between_members_as_percent_of_their_mean_size": 8.8}, "RPBE against r²SCAN+rVV10": {"on_each_member's_sign": {"agree": 4, "disagree": 0}, "on_each_pair's_order": {"agree": 6, "disagree": 0}, "mean_difference": -0.065, "mean_absolute_difference_as_percent_of_the_mean_size": 3.6, "mean_absolute_difference_in_changes_between_members_as_percent_of_their_mean_size": 14.2}}}]}